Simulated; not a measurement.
{"material": "P4/nmm SnO(001) on Pnnm RuP₂(101)", "family": "junctions of semiconductors and insulators", "design": {"substrate": "RuP2", "film": "SnO", "fit": 1}, "method": "One abrupt interface between two stoichiometric slabs in vacuum, at 0 K, with the film strained to the substrate. Indices are on the axes of each space group's standard setting. Each crystal was relaxed beforehand in r²SCAN+rVV10 in VASP. The learned potential PET-MAD ranked its faces and endings, and with D3 chose the arrangement, and but for magnetic metals and some other magnets set the film's thinning and inner displacements and each slab's far face, which DFT holds as they are. r²SCAN+rVV10 in our DFT code (PAW, 480 eV, dipole correction) relaxed up to 6 Å on each side of the interface, and the same atoms of each slab alone, for up to three pairs of endings. The values are those of the pair with the highest work of separation less the cost of its two cuts, which is the potential's less what the bare slabs gain in DFT. Band edges are those of the unstrained bulk crystals in HSE06, plus any spin–orbit shift from r²SCAN in VASP, lined up by the atoms' potentials in each slab's middle, and followed to the interface along any field there.", "check_against_measurements": {"summary": "The valence offsets were compared with published measurements on 103 pairs, whatever face was measured, and the conduction offsets on 40, many of them derived from measured gaps. They were 0.91 and 0.93 eV off (root mean square). Half of the valence offsets were within 0.38 eV, but 19 missed by over 1 eV, and the worst by 3.9 eV. Sorted afterwards, those with a face that is said to be made neutral by a partly filled plane, or with a warning of a field, did no better than predicting no change, and those with a gap of over 6 eV were about 1.2 eV off. The work and the dipole are unchecked. About a fifth of the library was added after this comparison: most of its magnets, ordered alloys and semimetals, every crystal of over 24 atoms, and those with Pr, Nd or a noble gas.", "properties": {"valence offset": {"bar": "missed, with a mean error in a change of 0.92 eV, against a bar of 0.35 and 1.76 for predicting no change", "least_change_taken_as_resolved": "0.95 eV"}, "conduction offset": {"bar": "missed, with a mean error in a change of 0.70 eV, against a bar of 0.35 and 1.42 for predicting no change", "least_change_taken_as_resolved": "0.95 eV"}}}, "warnings": ["Nothing tests how far the two crystals would react in time, or whether this interface could be grown. Other faces, endings or oxygen contents can give very different values."], "caution": "Some of these results are doubtful; see the notes after them.", "substrate": {"formula": "RuP2", "space_group": "Pnnm", "lattice_lengths_A": [5.105, 5.891, 2.889], "face": "(101)", "cells_in_the_ending": 1, "outer_planes_before_relaxing": "P₂, Ru₂ at 0.4 Å, P₂ at 0.8 Å, P₂ at 2.5 Å", "on_the_relaxed_bare_face": "each element's outermost atom lies at a depth of 0.0 Å for P and 0.4 Å for Ru", "hse06_gap_eV": 1.05, "r2scan_rvv10_gap_without_spin_orbit_coupling_eV": 0.61, "spin_orbit_coupling_included": true, "bare_ionisation_energy_eV": 5.53, "bare_electron_affinity_eV": 4.49}, "film": {"formula": "SnO", "space_group": "P4/nmm", "lattice_lengths_A": [3.797, 3.797, 4.771], "face": "(001)", "cells_in_the_ending": 1, "outer_planes_before_relaxing": "Sn, O₂ at 1.2 Å, Sn at 2.3 Å", "on_the_relaxed_bare_face": "each element's outermost atom lies at a depth of 0.0 Å for Sn and 1.2 Å for O", "note": "The lattice lengths are the unstrained crystal's, and the bare levels the strained film's.", "hse06_gap_eV": 0.24, "r2scan_rvv10_gap_without_spin_orbit_coupling_eV": -0.01, "spin_orbit_coupling_included": true, "bare_ionisation_energy_eV": 4.39, "bare_electron_affinity_eV": 4.15}, "fit": "5 cells of SnO(001) on 2 of RuP₂(101), with [2-10] along [11-1], in 69.1 Å² and 208 atoms; the film is strained by −1.9% and −2.3% in the plane and +1.6% along its normal", "values": {"valence_offset_eV": 0.08, "conduction_offset_eV": -0.72, "work_of_separation_J_per_m2": 1.13, "shortest_distance_across_A": 2.5, "interface_dipole_eV": -1.06, "alignment": "between types I and II, as the two valence edges are nearly level"}, "standard_errors": {"valence_offset_eV": 0.2, "conduction_offset_eV": 0.2, "interface_dipole_eV": 0.2}, "definitions": {"valence_offset_eV": "The film's valence edge less the substrate's.", "conduction_offset_eV": "The film's conduction edge less the substrate's.", "work_of_separation_J_per_m2": "The energy to part the interface into two relaxed slabs, with the film still strained.", "shortest_distance_across_A": "The shortest distance between an atom of the substrate and one of the film.", "interface_dipole_eV": "How far joining raises the film's levels against the substrate's, from where a common vacuum level puts them.", "standard_errors": "Rough allowances for tied endings, a field in a slab, charge in r²SCAN's bands or a semimetal's gap on the k-mesh. They aren't statistical, and leave out the method's own error."}, "search": ["the learned potential PET-MAD, with D3's dispersion, relaxed 32 placings, and has a work of separation of 1.05 J/m² for this one", "RuP₂ ends, before relaxing and in one cell of its face, in P₂, Ru₂ at 0.4 Å, P₂ at 0.8 Å, P₂ at 2.5 Å", "SnO ends, before relaxing and in one cell of its face, in Sn, O₂ at 1.2 Å, Sn at 2.3 Å"], "other_endings": [], "bonding": "shortest distance across 2.50 Å (Sn–P, the film's atom first); contacts within 1.17 times their covalent radii and 0.7 Å of both atoms' shortest: Sn–P 4.3 per nm² at 2.50–2.59 Å, Sn–Ru 4.3 per nm² at 2.60–2.83 Å", "structure": {"cell_A": [[5.865, 5.891, 0.0], [-5.865, 5.891, 0.0], [0.0, 0.0, 60.48]], "symbols": "P P Ru Ru P P P P Ru Ru P P P P Ru Ru P P P P Ru Ru P P P P Ru Ru P P P P Ru Ru P P P P Ru Ru P P P P Ru Ru P P P P Ru Ru P P P P Ru Ru P P P P Ru Ru P P P P Ru Ru P P P P Ru Ru P P P P Ru Ru P P P P Ru Ru P P P P Ru Ru P P P P Ru Ru P P P P Ru Ru P P Sn O O Sn Sn O O Sn Sn O O Sn Sn O O Sn Sn O O Sn Sn O O Sn Sn O O Sn Sn O O Sn Sn O O Sn Sn O O Sn Sn O O Sn Sn O O Sn Sn O O Sn Sn O O Sn Sn O O Sn Sn O O Sn Sn O O Sn Sn O O Sn Sn O O Sn Sn O O Sn Sn O O Sn Sn O O Sn Sn O O Sn Sn O O Sn Sn O O Sn", "substrate_atoms": 108, "positions_from_the_learned_potential_A": [[-1.04, 9.61, 7.9], [1.89, 5.12, 7.89], [-0.27, 5.83, 8.3], [2.66, 3.01, 8.3], [0.47, 2.19, 8.41], [-2.46, 6.65, 8.41], [3.39, 3.68, 10.3], [0.46, 5.16, 10.3], [-1.76, 5.9, 10.72], [1.17, 2.94, 10.73], [-1.02, 8.09, 11.1], [-3.95, 6.64, 11.1], [1.95, 3.69, 12.8], [4.88, 5.15, 12.8], [-3.19, 5.89, 13.2], [-0.26, 8.84, 13.2], [-2.47, 8.09, 13.61], [0.46, 0.74, 13.61], [0.53, 3.69, 15.31], [3.46, 5.15, 15.31], [-4.62, 5.89, 15.72], [-1.68, 8.84, 15.72], [1.97, 2.2, 16.13], [-0.96, 6.64, 16.13], [-0.89, 9.58, 17.82], [2.04, 5.15, 17.82], [-0.17, 5.89, 18.23], [2.76, 2.95, 18.23], [0.55, 2.2, 18.64], [-2.39, 6.64, 18.64], [3.55, 3.69, 20.34], [0.62, 5.15, 20.34], [-1.6, 5.89, 20.75], [1.34, 2.95, 20.75], [-0.88, 8.09, 21.15], [-3.81, 6.64, 21.15], [2.13, 3.69, 22.85], [5.06, 5.15, 22.85], [-3.02, 5.89, 23.26], [-0.09, 8.84, 23.26], [-2.3, 8.09, 23.67], [0.63, 0.74, 23.67], [0.69, 3.68, 25.37], [3.63, 5.15, 25.35], [-4.42, 5.89, 25.74], [-1.52, 8.84, 25.75], [2.16, 2.22, 26.19], [-0.79, 6.6, 26.16], [-0.7, 9.63, 27.86], [2.22, 5.15, 27.92], [-0.0, 0.03, 28.13], [-2.89, 8.85, 28.24], [0.76, 2.22, 28.62], [-2.21, 6.62, 28.6], [-1.04, 3.72, 7.9], [-3.98, 5.12, 7.89], [5.6, 5.83, 8.3], [2.66, 8.9, 8.3], [0.47, 8.08, 8.41], [3.4, 6.65, 8.41], [-2.48, 3.68, 10.3], [0.46, 11.05, 10.3], [4.11, 5.9, 10.72], [1.17, 8.83, 10.73], [-1.02, 2.2, 11.1], [1.91, 6.64, 11.1], [1.95, 9.58, 12.8], [-0.98, 5.15, 12.8], [2.67, 5.89, 13.2], [-0.26, 2.95, 13.2], [3.39, 8.09, 13.61], [0.46, 6.64, 13.61], [0.53, 9.58, 15.31], [-2.4, 5.15, 15.31], [1.25, 5.89, 15.72], [-1.68, 2.95, 15.72], [1.97, 8.09, 16.13], [4.9, 6.64, 16.13], [-0.89, 3.69, 17.82], [-3.83, 5.15, 17.82], [5.69, 5.89, 18.23], [2.76, 8.84, 18.23], [0.55, 8.09, 18.64], [3.48, 6.64, 18.64], [-2.32, 3.69, 20.34], [0.62, 11.04, 20.34], [4.27, 5.89, 20.75], [1.34, 8.84, 20.75], [-0.88, 2.2, 21.15], [2.06, 6.64, 21.15], [2.13, 9.58, 22.85], [-0.81, 5.15, 22.85], [2.85, 5.89, 23.26], [-0.09, 2.95, 23.26], [3.57, 8.09, 23.67], [0.63, 6.64, 23.67], [0.71, 9.59, 25.33], [-2.24, 5.13, 25.36], [1.41, 5.88, 25.78], [-1.51, 2.94, 25.76], [2.13, 8.11, 26.19], [5.08, 6.62, 26.17], [-0.77, 3.67, 27.95], [-3.71, 5.14, 27.93], [-0.0, 5.89, 28.24], [2.9, 8.82, 28.24], [0.7, 8.06, 28.37], [3.67, 6.62, 28.67], [-1.71, 3.95, 52.59], [-3.47, 4.54, 51.4], [3.57, 8.08, 51.4], [1.81, 8.67, 50.22], [-1.7, 3.95, 47.63], [-3.46, 4.53, 46.45], [3.57, 8.07, 46.46], [1.81, 8.66, 45.28], [-1.7, 3.95, 42.79], [-3.46, 4.53, 41.61], [3.57, 8.07, 41.62], [1.81, 8.66, 40.43], [-1.7, 3.95, 37.94], [-3.46, 4.53, 36.76], [3.57, 8.07, 36.77], [1.81, 8.66, 35.59], [-1.65, 3.91, 33.17], [-3.41, 4.52, 31.95], [3.64, 8.04, 31.96], [1.96, 8.7, 30.72], [1.81, 2.78, 52.59], [0.05, 3.37, 51.4], [-4.64, 6.9, 51.4], [-0.54, 1.6, 50.22], [1.81, 2.77, 47.63], [0.06, 3.36, 46.45], [-4.64, 6.89, 46.46], [-0.53, 1.59, 45.28], [1.81, 2.77, 42.79], [0.06, 3.36, 41.61], [-4.64, 6.89, 41.62], [-0.53, 1.59, 40.43], [1.81, 2.77, 37.94], [0.06, 3.36, 36.76], [-4.64, 6.89, 36.77], [-0.53, 1.59, 35.59], [1.75, 2.84, 33.1], [0.01, 3.39, 31.86], [-4.66, 6.85, 31.95], [-0.54, 1.51, 30.75], [2.98, 6.31, 52.59], [1.22, 6.9, 51.4], [2.39, 4.54, 51.4], [0.64, 5.13, 50.22], [2.99, 6.3, 47.63], [1.23, 6.89, 46.45], [2.4, 4.54, 46.46], [0.64, 5.13, 45.28], [2.99, 6.3, 42.79], [1.23, 6.89, 41.61], [2.4, 4.54, 41.62], [0.64, 5.13, 40.43], [2.99, 6.3, 37.94], [1.23, 6.89, 36.76], [2.4, 4.54, 36.77], [0.64, 5.13, 35.59], [2.95, 6.28, 33.05], [1.28, 6.97, 31.78], [2.3, 4.57, 31.82], [0.56, 5.18, 30.72], [0.63, 11.02, 52.59], [4.74, 5.72, 51.4], [0.05, 9.26, 51.4], [-1.71, 9.85, 50.22], [0.64, 11.02, 47.63], [4.75, 5.71, 46.45], [0.05, 9.25, 46.46], [-1.71, 9.84, 45.28], [0.64, 11.02, 42.79], [4.75, 5.71, 41.61], [0.05, 9.25, 41.62], [-1.71, 9.84, 40.43], [0.64, 11.02, 37.94], [4.75, 5.71, 36.76], [0.05, 9.25, 36.77], [-1.71, 9.84, 35.59], [0.55, 10.92, 33.04], [4.69, 5.63, 31.86], [0.08, 9.28, 31.62], [-1.85, 9.8, 30.62], [-0.54, 7.49, 52.59], [-2.3, 8.08, 51.4], [-1.13, 5.72, 51.4], [-2.88, 6.31, 50.22], [-0.53, 7.48, 47.63], [-2.29, 8.07, 46.45], [-1.12, 5.71, 46.46], [-2.88, 6.3, 45.28], [-0.53, 7.48, 42.79], [-2.29, 8.07, 41.61], [-1.12, 5.71, 41.62], [-2.88, 6.3, 40.43], [-0.53, 7.48, 37.94], [-2.29, 8.07, 36.76], [-1.12, 5.71, 36.77], [-2.88, 6.3, 35.59], [-0.45, 7.6, 33.04], [-2.32, 8.11, 31.99], [-1.09, 5.77, 32.05], [-2.85, 6.31, 30.99]], "relaxed_positions_A": [[-1.04, 9.61, 7.9], [1.89, 5.12, 7.89], [-0.27, 5.83, 8.3], [2.66, 3.01, 8.3], [0.47, 2.19, 8.41], [-2.46, 6.65, 8.41], [3.39, 3.68, 10.3], [0.46, 5.16, 10.3], [-1.76, 5.9, 10.72], [1.17, 2.94, 10.73], [-1.02, 8.09, 11.1], [-3.95, 6.64, 11.1], [1.95, 3.69, 12.8], [4.88, 5.15, 12.8], [-3.19, 5.89, 13.2], [-0.26, 8.84, 13.2], [-2.47, 8.09, 13.61], [0.46, 0.74, 13.61], [0.53, 3.69, 15.31], [3.46, 5.15, 15.31], [-4.62, 5.89, 15.72], [-1.68, 8.84, 15.72], [1.97, 2.2, 16.13], [-0.96, 6.64, 16.13], [-0.89, 9.58, 17.82], [2.04, 5.15, 17.82], [-0.17, 5.89, 18.23], [2.76, 2.95, 18.23], [0.55, 2.2, 18.64], [-2.39, 6.64, 18.64], [3.55, 3.69, 20.34], [0.62, 5.15, 20.34], [-1.6, 5.89, 20.75], [1.34, 2.95, 20.75], [-0.88, 8.09, 21.15], [-3.81, 6.64, 21.15], [2.13, 3.69, 22.85], [5.06, 5.15, 22.85], [-3.02, 5.89, 23.26], [-0.09, 8.84, 23.26], [-2.3, 8.09, 23.67], [0.63, 0.74, 23.67], [0.68, 3.7, 25.38], [3.63, 5.14, 25.34], [-4.43, 5.88, 25.76], [-1.53, 8.84, 25.76], [2.14, 2.2, 26.17], [-0.79, 6.62, 26.16], [-0.75, 9.61, 27.84], [2.14, 5.11, 27.93], [-0.07, 0.03, 28.16], [-2.96, 8.84, 28.25], [0.72, 2.2, 28.61], [-2.24, 6.63, 28.6], [-1.04, 3.72, 7.9], [-3.98, 5.12, 7.89], [5.6, 5.83, 8.3], [2.66, 8.9, 8.3], [0.47, 8.08, 8.41], [3.4, 6.65, 8.41], [-2.48, 3.68, 10.3], [0.46, 11.05, 10.3], [4.11, 5.9, 10.72], [1.17, 8.83, 10.73], [-1.02, 2.2, 11.1], [1.91, 6.64, 11.1], [1.95, 9.58, 12.8], [-0.98, 5.15, 12.8], [2.67, 5.89, 13.2], [-0.26, 2.95, 13.2], [3.39, 8.09, 13.61], [0.46, 6.64, 13.61], [0.53, 9.58, 15.31], [-2.4, 5.15, 15.31], [1.25, 5.89, 15.72], [-1.68, 2.95, 15.72], [1.97, 8.09, 16.13], [4.9, 6.64, 16.13], [-0.89, 3.69, 17.82], [-3.83, 5.15, 17.82], [5.69, 5.89, 18.23], [2.76, 8.84, 18.23], [0.55, 8.09, 18.64], [3.48, 6.64, 18.64], [-2.32, 3.69, 20.34], [0.62, 11.04, 20.34], [4.27, 5.89, 20.75], [1.34, 8.84, 20.75], [-0.88, 2.2, 21.15], [2.06, 6.64, 21.15], [2.13, 9.58, 22.85], [-0.81, 5.15, 22.85], [2.85, 5.89, 23.26], [-0.09, 2.95, 23.26], [3.57, 8.09, 23.67], [0.63, 6.64, 23.67], [0.7, 9.58, 25.37], [-2.24, 5.14, 25.36], [1.43, 5.89, 25.8], [-1.52, 2.96, 25.77], [2.14, 8.1, 26.24], [5.08, 6.64, 26.14], [-0.8, 3.72, 27.95], [-3.76, 5.12, 27.96], [-0.04, 5.89, 28.26], [2.94, 8.81, 28.31], [0.59, 8.1, 28.65], [3.64, 6.6, 28.61], [-1.8, 4.36, 52.65], [-3.56, 4.95, 51.46], [3.47, 8.48, 51.46], [1.72, 9.07, 50.28], [-1.8, 4.35, 47.7], [-3.56, 4.94, 46.51], [3.48, 8.48, 46.52], [1.72, 9.07, 45.34], [-1.8, 4.35, 42.85], [-3.56, 4.94, 41.67], [3.48, 8.48, 41.68], [1.72, 9.07, 40.5], [-1.8, 4.35, 38.01], [-3.56, 4.94, 36.82], [3.48, 8.48, 36.83], [1.72, 9.07, 35.65], [-1.77, 4.33, 33.23], [-3.52, 4.92, 31.99], [3.53, 8.45, 32.11], [1.82, 9.06, 30.71], [1.72, 3.18, 52.65], [-0.04, 3.77, 51.46], [-4.74, 7.31, 51.46], [-0.63, 2.0, 50.28], [1.72, 3.17, 47.7], [-0.04, 3.76, 46.51], [-4.73, 7.3, 46.52], [-0.63, 2.0, 45.34], [1.72, 3.17, 42.85], [-0.04, 3.76, 41.67], [-4.73, 7.3, 41.68], [-0.63, 2.0, 40.5], [1.72, 3.17, 38.01], [-0.04, 3.76, 36.82], [-4.73, 7.3, 36.83], [-0.63, 2.0, 35.65], [1.73, 3.21, 33.11], [-0.07, 3.8, 31.97], [-4.72, 7.28, 31.98], [-0.72, 2.05, 30.76], [2.89, 6.72, 52.65], [1.13, 7.31, 51.46], [2.3, 4.95, 51.46], [0.54, 5.54, 50.28], [2.9, 6.71, 47.7], [1.14, 7.3, 46.51], [2.31, 4.94, 46.52], [0.55, 5.53, 45.34], [2.9, 6.71, 42.85], [1.14, 7.3, 41.67], [2.31, 4.94, 41.68], [0.55, 5.53, 40.5], [2.9, 6.71, 38.01], [1.14, 7.3, 36.82], [2.31, 4.94, 36.83], [0.55, 5.53, 35.65], [2.9, 6.64, 33.07], [1.21, 7.31, 31.85], [2.26, 4.91, 31.81], [0.48, 5.54, 30.79], [0.54, 11.43, 52.65], [4.65, 6.13, 51.46], [-0.04, 9.66, 51.46], [-1.8, 10.25, 50.28], [0.55, 11.42, 47.7], [4.66, 6.12, 46.51], [-0.04, 9.66, 46.52], [-1.8, 10.25, 45.34], [0.55, 11.42, 42.85], [4.66, 6.12, 41.67], [-0.04, 9.66, 41.68], [-1.8, 10.25, 40.5], [0.55, 11.42, 38.01], [4.66, 6.12, 36.82], [-0.04, 9.66, 36.83], [-1.8, 10.25, 35.65], [0.46, 11.37, 33.03], [4.61, 6.09, 31.83], [-0.01, 9.69, 31.68], [-1.9, 10.22, 30.48], [-0.63, 7.9, 52.65], [-2.39, 8.49, 51.46], [-1.22, 6.13, 51.46], [-2.98, 6.72, 50.28], [-0.62, 7.89, 47.7], [-2.38, 8.48, 46.51], [-1.21, 6.12, 46.52], [-2.97, 6.71, 45.34], [-0.62, 7.89, 42.85], [-2.38, 8.48, 41.67], [-1.21, 6.12, 41.68], [-2.97, 6.71, 40.5], [-0.62, 7.89, 38.01], [-2.38, 8.48, 36.82], [-1.21, 6.12, 36.83], [-2.97, 6.71, 35.65], [-0.53, 8.0, 33.07], [-2.37, 8.46, 32.03], [-1.16, 6.16, 32.08], [-2.94, 6.71, 31.0]], "largest_force_eV_per_A": 0.096}, "notes_on_the_results": {"warnings": ["Alone, the slab of RuP₂ carries a field, by which its bare levels were moved 0.12 eV.", "Alone, the slab of RuP₂ has states deep in its gap, as a face that isn't fully reconstructed does. Its bare levels, the dipole and the work may therefore be far from a real surface's, and so may the line-up where the crystals hardly bond.", "r²SCAN all but closes SnO's gap, so its edges are less sure.", "In r²SCAN's narrower gaps the two crystals' bands overlap, so charge that passes between them may make the offsets too small."]}, "run_times": ["structure search with the learned potential PET-MAD and D3 (208 atoms): 347 s on 16 vCPUs (AMD EPYC).", "r²SCAN+rVV10 potentials and edges of a bulk crystal in our DFT code, 2 runs (4 to 6 atoms): 6 to 7 s each on 16 vCPUs (AMD EPYC, Intel Xeon).", "HSE06 band edges of a bulk crystal in our DFT code, 2 runs (4 to 6 atoms): 5 to 8 s each on 16 vCPUs (AMD EPYC).", "r²SCAN+rVV10 relaxation of a slab in our DFT code, 3 runs (100 to 208 atoms): 84 to 2,340 s each on 16 vCPUs (AMD EPYC, Intel Xeon).", "r²SCAN+rVV10 single point of a slab in our DFT code (208 atoms): 383 s on 60 vCPUs (Intel Xeon).", "r²SCAN+rVV10 single point of a slab in our DFT code, 2 runs (100 to 108 atoms): 151 to 183 s each on 16 vCPUs (Intel Xeon)."]}